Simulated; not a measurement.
{"series": "The (10-15) twin boundary in WC type crystals", "what_changes": "the crystal", "about": "These values are gathered from the members' own records, and the series may have further members that aren't given here. A pair of members is compared in the methods that have both. The methods disagree on it if two put it in opposite orders, each by more than any stated margin, and it's otherwise too close to tell if one is within that margin. Signs are counted likewise. A percentage is null where the mean size is within the margin. Agreement between methods doesn't show that they're right.", "quantities": [{"quantity": "the boundary's energy, in J/m²", "methods_and_checks": [{"for": ["MoP"], "about": "DFT at 0 K in the DFT code, on the lowest form that a search with potentials found, but for any that was set aside. r²SCAN relaxed it, and PBEsol and RPBE are single points, scaled to their own bulk volumes. The boundary has the crystal's own composition. The parted faces keep the boundary's repeat, with no larger reconstruction, and may keep part of the boundary. A larger repeat or a further search may find a weaker cut. Our energies of conducting compounds' boundaries have no lab check, as we found no usable measurement."}, {"for": ["TaN", "WC"], "about": "DFT at 0 K in the DFT code, on the lowest form that a search with potentials found, but for any that was set aside. r²SCAN relaxed it, and PBEsol and RPBE are single points, scaled to their own bulk volumes. The boundary has the crystal's own composition. The parted faces keep the boundary's repeat, or a small multiple of it, with no larger reconstruction, and may keep part of the boundary. A larger repeat or a further search may find a weaker cut. Our energies of conducting compounds' boundaries have no lab check, as we found no usable measurement."}], "members": [{"member": "MoP", "note": "Few or none of the search's random starts led straight to this form, so a lower one may well exist.", "r²SCAN": 1.748, "PBEsol": 1.706, "RPBE": 1.534}, {"member": "TaN", "r²SCAN": 2.549, "PBEsol": 2.572, "RPBE": 2.23}, {"member": "WC", "note": "Few or none of the search's random starts led straight to this form, so a lower one may well exist.", "r²SCAN": 3.392, "PBEsol": 3.44, "RPBE": 3.094}], "agreement": {"margin": 0.02, "all methods": {"on_each_member's_sign": {"agree": 3, "disagree": 0}, "on_each_pair's_order": {"agree": 3, "disagree": 0}}, "PBEsol against r²SCAN": {"on_each_member's_sign": {"agree": 3, "disagree": 0}, "on_each_pair's_order": {"agree": 3, "disagree": 0}, "mean_difference": 0.00967, "mean_absolute_difference_as_percent_of_the_mean_size": 1.5, "mean_absolute_difference_in_changes_between_members_as_percent_of_their_mean_size": 5.5}, "RPBE against r²SCAN": {"on_each_member's_sign": {"agree": 3, "disagree": 0}, "on_each_pair's_order": {"agree": 3, "disagree": 0}, "mean_difference": -0.277, "mean_absolute_difference_as_percent_of_the_mean_size": 10.8, "mean_absolute_difference_in_changes_between_members_as_percent_of_their_mean_size": 6.4}}}, {"quantity": "the work of separation, in J/m²", "methods_and_checks": [{"for": ["MoP"], "about": "DFT at 0 K in the DFT code, on the lowest form that a search with potentials found, but for any that was set aside. r²SCAN relaxed it, and PBEsol and RPBE are single points, scaled to their own bulk volumes. The boundary has the crystal's own composition. The parted faces keep the boundary's repeat, with no larger reconstruction, and may keep part of the boundary. A larger repeat or a further search may find a weaker cut. Our energies of conducting compounds' boundaries have no lab check, as we found no usable measurement."}, {"for": ["TaN", "WC"], "about": "DFT at 0 K in the DFT code, on the lowest form that a search with potentials found, but for any that was set aside. r²SCAN relaxed it, and PBEsol and RPBE are single points, scaled to their own bulk volumes. The boundary has the crystal's own composition. The parted faces keep the boundary's repeat, or a small multiple of it, with no larger reconstruction, and may keep part of the boundary. A larger repeat or a further search may find a weaker cut. Our energies of conducting compounds' boundaries have no lab check, as we found no usable measurement."}], "members": [{"member": "MoP", "note": "Few or none of the search's random starts led straight to this form, so a lower one may well exist.", "r²SCAN": 3.11, "PBEsol": 3.6, "RPBE": 2.54}, {"member": "TaN", "r²SCAN": 4.19, "PBEsol": 4.46, "RPBE": 3.2}, {"member": "WC", "note": "Few or none of the search's random starts led straight to this form, so a lower one may well exist.", "r²SCAN": 5.26, "PBEsol": 5.7, "RPBE": 4.45}], "agreement": {"margin": 0.04, "all methods": {"on_each_member's_sign": {"agree": 3, "disagree": 0}, "on_each_pair's_order": {"agree": 3, "disagree": 0}}, "PBEsol against r²SCAN": {"on_each_member's_sign": {"agree": 3, "disagree": 0}, "on_each_pair's_order": {"agree": 3, "disagree": 0}, "mean_difference": 0.4, "mean_absolute_difference_as_percent_of_the_mean_size": 9.6, "mean_absolute_difference_in_changes_between_members_as_percent_of_their_mean_size": 10.2}, "RPBE against r²SCAN": {"on_each_member's_sign": {"agree": 3, "disagree": 0}, "on_each_pair's_order": {"agree": 3, "disagree": 0}, "mean_difference": -0.79, "mean_absolute_difference_as_percent_of_the_mean_size": 18.9, "mean_absolute_difference_in_changes_between_members_as_percent_of_their_mean_size": 19.5}}}, {"quantity": "the excess volume, in Å³/Å²", "methods_and_checks": [{"for": ["MoP"], "about": "DFT at 0 K in the DFT code, on the lowest form that a search with potentials found, but for any that was set aside. r²SCAN relaxed it, and PBEsol and RPBE are single points, scaled to their own bulk volumes. The boundary has the crystal's own composition. The parted faces keep the boundary's repeat, with no larger reconstruction, and may keep part of the boundary. A larger repeat or a further search may find a weaker cut. Our energies of conducting compounds' boundaries have no lab check, as we found no usable measurement."}, {"for": ["TaN", "WC"], "about": "DFT at 0 K in the DFT code, on the lowest form that a search with potentials found, but for any that was set aside. r²SCAN relaxed it, and PBEsol and RPBE are single points, scaled to their own bulk volumes. The boundary has the crystal's own composition. The parted faces keep the boundary's repeat, or a small multiple of it, with no larger reconstruction, and may keep part of the boundary. A larger repeat or a further search may find a weaker cut. Our energies of conducting compounds' boundaries have no lab check, as we found no usable measurement."}], "members": [{"member": "MoP", "note": "Few or none of the search's random starts led straight to this form, so a lower one may well exist.", "r²SCAN": 0.3}, {"member": "TaN", "r²SCAN": 0.28}, {"member": "WC", "note": "Few or none of the search's random starts led straight to this form, so a lower one may well exist.", "r²SCAN": 0.39}]}]}